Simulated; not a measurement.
{"formula": "La2Si2O7", "space_group": "P1", "property": "pair of antisites", "of": {"defect": "La and Si on each other's sites", "ends_as": "another defect, in which an exchanged atom lies far from the site that it was given", "charge": 0}, "method": {"name": "r²SCAN supercell, relaxed in a fixed cell", "program": "dft", "known_error": "It wasn't checked against measurement; in seven tests a larger cell changed it by up to 0.34 eV, and may change it by more where the two atoms aren't neighbours or leave their sites."}, "notes": ["Two nearby atoms of unlike elements, from among La and Si, were exchanged in a supercell of 110 atoms that repeats every 10.1 Å, and all atoms were relaxed in the fixed cell.", "Only the neutral defect was calculated, though in a crystal with a gap a charged one may cost less.", "An element's sites are numbered in the order in which the structure lists them.", "The remaining notes are on the crystal's structure and ground state.", "The gap in r²SCAN is typically 20 to 30% too narrow, by our tests."], "caution": "Some of these results are doubtful; see the notes after them.", "values": {"energy_to_exchange_two_nearby_atoms_eV": 3.82}, "structure": {"cell": {"a": 6.768, "b": 6.952, "c": 6.988, "alpha": 63.68, "beta": 88.03, "gamma": 88.82}, "sites": [["La", "1a", 0, 0, 0], ["La", "1a", 0.0624, 0.5271, 0.481], ["La", "1a", 0.3081, 0.003, 0.4921], ["La", "1a", 0.5745, 0.4412, 0.8538], ["Si", "1a", 0.1111, 0.4818, 0.9661], ["Si", "1a", 0.4614, 0.8725, 0.0539], ["Si", "1a", 0.5766, 0.4371, 0.3561], ["Si", "1a", 0.8082, 0.0183, 0.497], ["O", "1a", 0.0267, 0.6077, 0.0987], ["O", "1a", 0.2397, 0.6227, 0.7421], ["O", "1a", 0.2565, 0.2794, 0.0967], ["O", "1a", 0.3138, 0.9631, 0.857], ["O", "1a", 0.3205, 0.8202, 0.2652], ["O", "1a", 0.3667, 0.3552, 0.4779], ["O", "1a", 0.5556, 0.6257, 0.107], ["O", "1a", 0.6385, 0.0407, 0.01], ["O", "1a", 0.6437, 0.8488, 0.6441], ["O", "1a", 0.6755, 0.2317, 0.3233], ["O", "1a", 0.7085, 0.5079, 0.4982], ["O", "1a", 0.9316, 0.3906, 0.874], ["O", "1a", 0.9541, 0.9165, 0.3747], ["O", "1a", 0.9636, 0.1155, 0.6073]], "relaxed_in": "r²SCAN", "starting_structure": "a guess, made by putting other elements into another crystal's structure, and relaxing or resizing it with learned potentials"}, "ground_state": {"method": "r²SCAN", "program": "dft", "energy_above_hull_meV_per_atom": 18, "magnetic_order": "none"}, "notes_on_the_results": {"notes": ["The cheapest pair is La2–Si3 (3.57 Å), whose exchange takes 3.82 eV.", "The exchanged Si ends 1.3 Å and the exchanged La ends 1.1 Å from the site that it was given, so the energy is that of what the swap turns into, and not of a plain pair of antisites. The distances that shorten by 0.4 Å or more, to under 3.6 Å, are 2 O–Si from 2.38 to 1.60 Å, 1 La–O from 3.30 to 2.40 Å, 2 O–Si from 2.57 to 1.66 Å, 1 La–O from 3.40 to 2.65 Å, 1 La–O from 4.12 to 2.66 Å, 1 La–Si from 3.77 to 3.20 Å and 26 more, which may include new bonds. Besides, 1 Si, 1 La and 3 O move by 0.9 to 2.4 Å.", "The crystal's gap in r²SCAN is 4.99 eV, and the swap leaves no level deep in it, and no free electrons or holes. Its filled levels lie up to about 0.2 eV above the valence band.", "A learned potential (PET-OMat) gave DFT its first guesses, and found no other low minimum by pushing the atoms around this pair, leaving aside any in which it goes back. Also relaxed: La1–Si4 (3.72 Å), 0.30 eV higher; La1–Si2 (3.22 Å) from its first guess, 0.70 eV higher; La1–Si2 (3.22 Å) from a pushed guess, 0.83 eV higher; La1–Si1 (3.77 Å) from its first guess, 0.90 eV higher; La1–Si1 (3.77 Å) from a pushed guess, 1.01 eV higher. Further pairs were relaxed only with that potential, which puts La2–Si3 (3.67 Å), La2–Si1 (3.75 Å), La4–Si1 (3.24 Å) and 19 more higher, though it can misrank them.", "The remaining notes are on the crystal's structure and ground state.", "The crystal lies 18 meV per atom above another structure of this formula, in space group P4_1."]}, "run_times": {"this_property": ["The learned potential PET-OMat, relaxations of a supercell with an antisite pair (110 atoms, 26 defect positions): 4.0 min on 16 vCPUs (Intel Xeon).", "r²SCAN relaxation in a fixed cell, 7 runs (110 atoms, 6 k-points): from 59 s (6 steps) to 89 s (8 steps) on 16 vCPUs (AMD EPYC), summing to 8.2 min.", "r²SCAN single point, 14 runs: from 13 s (22 atoms, 60 k-points) to 82 s (110 atoms, 6 k-points, spin-polarised) on 16 vCPUs (AMD EPYC), summing to 14 min.", "r²SCAN single point (22 atoms, 30 k-points): 21 s on 4 vCPUs (AMD EPYC).", "Together these used 6.9 vCPU-hours.", "Its runs, timed or not, include those on the perfect crystal."]}}